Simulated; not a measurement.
{"formula": "Y7MnBr12", "space_group": "R-3", "property": "magnetic ground state among collinear orders", "method": {"name": "r²SCAN+rVV10", "program": "dft", "known_error": "On insulators without a U in our tests, it told rightly whether a magnet has a net moment or is an antiferromagnet in 124 of 135, missed measured ordered moments by 0.4 μB on average, and gave an order to 9 of 22 that really have none. Its competing phases and elements may have used any of our builds. Put on one zero, their energies agreed within 0.13 meV per atom in nine of ten, but about one magnetic run in fifty ended in another state."}, "notes": ["The moments are spins alone, and a site's is that within a sphere whose radius is about 0.4 of its atom's shortest bond.", "A label such as Y2 counts that element's sites, in the structure's order.", "Without a U, the gap in r²SCAN+rVV10 of a compound with moments on an open d shell can be several times too narrow."], "caution": "Some of these results are doubtful; see the notes after them.", "values": {"magnetic_order": "antiferromagnetic", "kind_of_order_is_decided_in_this_method": true, "net_moment_μB_per_formula_unit": 0.0, "site_moments_μB": {"Y2": [0.05, -0.05], "Mn": [2.9, -2.9]}, "list_of_orders": [{"order": "the ground state's order (spins opposed in all of the Mn–Mn pairs at 9.03 Å)", "energy_meV_per_magnetic_atom": -6.7}, {"order": "spins opposed in 2/3 of the Mn–Mn pairs at 9.03 Å", "energy_meV_per_magnetic_atom": -4.5}, {"order": "spins opposed in 1/3 of the Mn–Mn pairs at 9.03 Å", "energy_meV_per_magnetic_atom": -2.4}, {"order": "parallel spins", "energy_meV_per_magnetic_atom": 0}]}, "structure": {"cell": {"a": 14.518, "c": 10.087}, "sites": [["Y", "3a", 0, 0, 0], ["Y", "18f", 0.045, 0.1673, 0.3516], ["Mn", "3b", 0, 0, 0.5], ["Br", "18f", 0.0171, 0.5871, 0.1589], ["Br", "18f", 0.049, 0.1787, 0.8432]], "relaxed_in": "r²SCAN+rVV10", "starting_structure": "a guess, made by putting other elements into another crystal's structure, and relaxing or resizing it with learned potentials"}, "ground_state": {"method": "r²SCAN+rVV10", "program": "dft", "energy_above_hull_meV_per_atom": 32}, "notes_on_the_results": {"notes": ["By their coarse meshes of k-points, the list's energies can be several meV off.", "Spins are opposed in all of the Mn–Mn pairs at 9.03 Å and in all at 10.09 Å. The spins form alternating (001) layers, 3.4 Å apart. With its spins parallel, the net moment is 2.00 μB per formula unit, which counts the spin outside the spheres too.", "This is the lowest state found from five collinear starts. The list's distances and energies, per Mn, are from rougher runs with fewer k-points, on the structure relaxed from parallel spins. With the full k-points, and relaxed only where that promised a gain, this state lies 6.6 meV per Mn below parallel spins. Relaxing this order promised next to no gain, so its structure is the one to which the parallel start relaxed. The list leaves out the state without moments, which lies at +631."]}}